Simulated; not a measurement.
{"material": "P-3m1 Sb₂Te(0001) on R3m GeTe(11-20)", "family": "metals on semiconductors and insulators", "design": {"substrate": "GeTe", "film": "Sb2Te", "fit": 1}, "method": "One abrupt interface between two stoichiometric slabs in vacuum, at 0 K, with the film strained to the substrate. Indices are on the axes of each space group's standard setting. Each crystal was relaxed beforehand in r²SCAN+rVV10 in VASP. The learned potential PET-MAD ranked its faces and endings, and with D3 chose the arrangement, and but for magnetic metals and some other magnets set the film's thinning and inner displacements and each slab's far face, which DFT holds as they are. r²SCAN+rVV10 in our DFT code (PAW, 480 eV, dipole correction) relaxed up to 6 Å on each side of the interface, and the same atoms of each slab alone, for up to three pairs of endings. The values are those of the pair with the highest work of separation less the cost of its two cuts, which is the potential's less what the bare slabs gain in DFT. Band edges are those of the unstrained bulk crystals in HSE06, plus any spin–orbit shift, lined up by the atoms' potentials in each slab's middle, and followed to the interface along any field there. The spin–orbit shifts of GeTe are HSE06's own, on that build. They're how far the whole zone's edges move, against the mean potential, when the coupling is turned on.", "check_against_measurements": {"summary": "The barriers were compared with published measurements on 249 pairs, whatever face was measured and with a pair's two barriers related by its measured gap, and were 0.45 eV off for electrons and 0.53 for holes (root mean square), with the largest misses on wide gaps. Their differences between two substrates under one metal beat predicting none, though for electrons only narrowly without the gaps of over 5 eV, but those between two metals on one substrate didn't: they were 0.44 eV off against 0.38, though 70% of those measured at 0.2 eV or more had the right sign. The works were compared with those of 62 pairs, mostly from liquid drops on ceramics or glass and then raised by 28% (the median by which the solid metals' calculated surface energies exceed their liquids' measured surface tensions), and were 0.76 J/m² too high on average, most of all on nitrides, SiC and diamond, and their differences were worse than predicting none (1.04 against 0.54 J/m²). The dipole is unchecked. Where two metals' barriers were calculated to differ by 0.65 eV or more, the measured difference was typically a third of that, so a ranking of metals is the calculation's, and may not hold in real contacts. The 25 electron barriers that were calculated at 0.6 eV or less, with 1.5 eV or more for holes, were 0.5 eV too low on average. About a fifth of the library was added after this comparison: most of its magnets, ordered alloys and semimetals, every crystal of over 24 atoms, and those with Pr, Nd or a noble gas. Eleven electron barriers with those metals, seven of them Cr's, were then 0.77 eV off, or 0.43 without Cr on BN, which was 2.2 eV too low. Three more were stopped unfinished.", "properties": {"electron barrier": {"bar": "missed, with an error in a change of substrate of 0.63 eV, against a bar of 0.40 and 1.31 for predicting no change", "least_change_taken_as_resolved": "0.65 eV"}, "hole barrier": {"bar": "missed, with an error in a change of substrate of 0.80 eV, against a bar of 0.40 and 1.71 for predicting no change", "least_change_taken_as_resolved": "0.8 eV"}}, "failed": {"a barrier's change between two metals on one substrate": "an error of 0.44 eV, against a bar of 0.40 and 0.38 for predicting no change", "work of separation": "an error in a change of 1.04 J/m², against a bar of 0.45 and 0.54 for predicting no change"}}, "known_limit": "Against measurements of liquid metals on crystals with a gap, this method's works of separation did worse than predicting no change. They are those of ideal, clean faces, and can be many times the measured ones, above all on diamond, SiC and nitrides. Our DFT code often warns that a k-mesh, which is shifted off Γ, lacks the crystal's symmetry. For 107 bulk crystals with that warning, the HSE06 gaps were within 0.1 eV of VASP's. Its effect on the slabs is untested.", "warnings": ["Nothing tests how far the two crystals would react in time, or whether this interface could be grown. Other faces, endings or oxygen contents can give very different values."], "caution": "Some of these results are doubtful; see the notes after them.", "substrate": {"formula": "GeTe", "space_group": "R3m", "lattice_lengths_A": [4.177, 4.177, 10.751], "face": "(11-20)", "cells_in_the_ending": 1, "outer_planes_before_relaxing": "GeTe, GeTe at 2.1 Å", "on_the_relaxed_bare_face": "each element's outermost atom lies at a depth of 0.0 Å for Te and 0.2 Å for Ge", "hse06_gap_eV": 0.6, "r2scan_rvv10_gap_without_spin_orbit_coupling_eV": 0.55, "spin_orbit_coupling_included": true, "bare_ionisation_energy_eV": 4.66, "bare_electron_affinity_eV": 4.05}, "film": {"formula": "Sb2Te", "space_group": "P-3m1", "lattice_lengths_A": [4.316, 4.316, 17.768], "face": "(0001)", "cells_in_the_ending": 1, "outer_planes_before_relaxing": "Sb, Sb at 1.5 Å", "on_the_relaxed_bare_face": "each element's outermost atom lies at a depth of 0.0 Å for Sb and 8.1 Å for Te", "note": "The lattice lengths are the unstrained crystal's, and the bare levels the strained film's.", "bare_work_function_eV": 4.16}, "fit": "10 cells of Sb₂Te(0001) on 6 of GeTe(11-20), with [1-100] along [1-100], in 155.6 Å² and 222 atoms; the film is strained by −0.4% and −3.2% in the plane and +3.0% along its normal", "values": {"electron_barrier_eV": 0.27, "hole_barrier_eV": 0.33, "work_of_separation_J_per_m2": 0.33, "shortest_distance_across_A": 3.21, "interface_dipole_eV": -0.17}, "standard_errors": {"electron_barrier_eV": 0.1, "hole_barrier_eV": 0.1, "interface_dipole_eV": 0.1}, "definitions": {"electron_barrier_eV": "The substrate's conduction edge less the Fermi level.", "hole_barrier_eV": "The Fermi level less the substrate's valence edge.", "work_of_separation_J_per_m2": "The energy to part the interface into two relaxed slabs, with the film still strained.", "shortest_distance_across_A": "The shortest distance between an atom of the substrate and one of the film.", "interface_dipole_eV": "How far joining raises the film's levels against the substrate's, from where a common vacuum level puts them.", "standard_errors": "Rough allowances for tied endings, a field in a slab, charge in r²SCAN's bands or a semimetal's gap on the k-mesh. They aren't statistical, and leave out the method's own error."}, "search": ["the learned potential PET-MAD, with D3's dispersion, relaxed 32 placings of 2 pairs of endings, and has a work of separation of 0.38 J/m² for this one", "GeTe ends, before relaxing and in one cell of its face, in GeTe, GeTe at 2.1 Å", "Sb₂Te ends, before relaxing and in one cell of its face, in Sb, Sb at 1.5 Å"], "other_endings": ["in the same DFT with Sb₂Te ending in Te, Sb at 1.7 Å, which ranks 0.04 J/m² behind: electron barrier 0.25 eV, hole barrier 0.35 eV, dipole −0.11 eV and work of separation 0.28 J/m², with a bare work function of 4.19 eV for Sb₂Te and Te–Ge nearest across (its joined cell's furthest atom, of Ge, moved 0.38 Å)"], "bonding": "shortest distance across 3.21 Å (Sb–Ge, the film's atom first); contacts within 1.17 times their covalent radii and 0.7 Å of both atoms' shortest: none", "structure": {"cell_A": [[-4.039, 6.002, 0.0], [-17.84, -12.004, 0.0], [0.0, 0.0, 53.76]], "symbols": "Ge Te Ge Te Ge Te Ge Te Ge Te Ge Te Ge Te Ge Te Ge Te Ge Te Ge Te Ge Te Ge Te Ge Te Ge Te Ge Te Ge Te Ge Te Ge Te Ge Te Ge Te Ge Te Ge Te Ge Te Ge Te Ge Te Ge Te Ge Te Ge Te Ge Te Ge Te Ge Te Ge Te Ge Te Ge Te Ge Te Ge Te Ge Te Ge Te Ge Te Ge Te Ge Te Ge Te Ge Te Ge Te Ge Te Ge Te Ge Te Ge Te Ge Te Ge Te Ge Te Ge Te Ge Te Ge Te Ge Te Ge Te Ge Te Ge Te Ge Te Ge Te Ge Te Ge Te Ge Te Ge Te Ge Te Te Sb Te Sb Te Sb Sb Sb Sb Te Sb Te Sb Te Sb Sb Sb Sb Te Sb Te Sb Te Sb Sb Sb Sb Te Sb Te Sb Te Sb Sb Sb Sb Te Sb Te Sb Te Sb Sb Sb Sb Te Sb Te Sb Te Sb Sb Sb Sb Te Sb Te Sb Te Sb Sb Sb Sb Te Sb Te Sb Te Sb Sb Sb Sb Te Sb Te Sb Te Sb Sb Sb Sb Te Sb Te Sb Te Sb Sb Sb Sb", "substrate_atoms": 132, "positions_from_the_learned_potential_A": [[-9.22, -5.93, 7.44], [-13.45, -3.24, 7.17], [-15.48, -3.07, 9.05], [-11.44, -6.22, 9.25], [-9.01, -5.92, 11.52], [-13.42, -3.21, 11.44], [-15.28, -3.01, 13.5], [-11.39, -6.21, 13.5], [-12.98, -0.01, 15.59], [-13.41, -3.21, 15.59], [-15.28, -3.01, 17.68], [-11.39, -6.21, 17.68], [-12.98, -0.01, 19.77], [-13.41, -3.21, 19.77], [-15.28, -3.01, 21.86], [-11.39, -6.21, 21.86], [-8.99, -5.95, 23.87], [-13.42, -3.21, 23.94], [-15.42, -3.06, 26.2], [-11.33, -6.23, 26.17], [-9.12, -5.89, 28.05], [-13.33, -3.26, 28.01], [-8.94, 0.07, 7.44], [-9.13, -3.24, 7.17], [-11.16, -3.07, 9.05], [-11.16, -0.22, 9.25], [-8.73, 0.08, 11.52], [-9.1, -3.21, 11.44], [-10.96, -3.01, 13.5], [-11.11, -0.21, 13.5], [-8.66, -0.01, 15.59], [-9.09, -3.21, 15.59], [-10.96, -3.01, 17.68], [-11.11, -0.21, 17.68], [-8.66, -0.01, 19.77], [-9.09, -3.21, 19.77], [-10.96, -3.01, 21.86], [-11.11, -0.21, 21.86], [-8.68, 0.05, 23.91], [-9.07, -3.21, 23.89], [-11.04, -3.05, 26.15], [-11.11, -0.22, 26.17], [-8.88, 0.08, 28.01], [-9.0, -3.19, 28.02], [-4.62, 0.07, 7.44], [-8.85, 2.76, 7.17], [-6.84, -3.07, 9.05], [-6.84, -0.22, 9.25], [-4.41, 0.08, 11.52], [-4.78, -3.21, 11.44], [-6.64, -3.01, 13.5], [-6.79, -0.21, 13.5], [-4.34, -0.01, 15.59], [-8.81, 2.79, 15.59], [-6.64, -3.01, 17.68], [-6.79, -0.21, 17.68], [-4.34, -0.01, 19.77], [-4.77, -3.21, 19.77], [-6.64, -3.01, 21.86], [-6.79, -0.21, 21.86], [-4.42, 0.06, 23.89], [-8.77, 2.79, 23.89], [-6.78, -3.03, 26.15], [-6.77, -0.21, 26.12], [-4.51, 0.09, 28.12], [-8.83, 2.77, 28.06], [-0.3, 0.07, 7.44], [-4.53, 2.76, 7.17], [-6.56, 2.94, 9.05], [-2.52, -0.22, 9.25], [-0.09, 0.08, 11.52], [-4.5, 2.79, 11.44], [-6.36, 2.99, 13.5], [-2.47, -0.21, 13.5], [-4.06, 5.99, 15.59], [-4.49, 2.79, 15.59], [-6.36, 2.99, 17.68], [-2.47, -0.21, 17.68], [-4.06, 5.99, 19.77], [-4.49, 2.79, 19.77], [-6.36, 2.99, 21.86], [-2.47, -0.21, 21.86], [-0.08, 0.06, 23.88], [-4.51, 2.79, 23.91], [-6.55, 2.92, 26.22], [-2.53, -0.23, 26.19], [-0.31, 0.1, 28.05], [-4.5, 2.79, 28.1], [-17.86, -5.93, 7.44], [-18.05, -9.24, 7.17], [-2.24, 2.94, 9.05], [-20.08, -6.22, 9.25], [-17.65, -5.92, 11.52], [-18.02, -9.21, 11.44], [-2.04, 2.99, 13.5], [-20.03, -6.21, 13.5], [-17.58, -6.01, 15.59], [-18.01, -9.21, 15.59], [-2.04, 2.99, 17.68], [-20.03, -6.21, 17.68], [-17.58, -6.01, 19.77], [-18.01, -9.21, 19.77], [-2.04, 2.99, 21.86], [-20.03, -6.21, 21.86], [-17.65, -5.94, 23.89], [-18.04, -9.2, 23.92], [-2.29, 2.95, 26.14], [-20.12, -6.22, 26.18], [-17.87, -5.87, 28.08], [-18.18, -9.21, 28.04], [-13.54, -5.93, 7.44], [-17.77, -3.24, 7.17], [-15.76, -9.07, 9.05], [-15.76, -6.22, 9.25], [-13.33, -5.92, 11.52], [-13.7, -9.21, 11.44], [-15.56, -9.02, 13.5], [-15.71, -6.21, 13.5], [-13.26, -6.01, 15.59], [-17.73, -3.21, 15.59], [-15.56, -9.02, 17.68], [-15.71, -6.21, 17.68], [-13.26, -6.01, 19.77], [-13.69, -9.21, 19.77], [-15.56, -9.02, 21.86], [-15.71, -6.21, 21.86], [-13.32, -5.95, 23.89], [-13.72, -9.21, 23.95], [-15.78, -9.04, 26.19], [-15.81, -6.21, 26.16], [-13.49, -5.94, 27.95], [-13.83, -9.18, 28.13], [-7.66, 0.01, 46.59], [-8.78, -2.16, 44.88], [-6.34, -1.94, 42.88], [-7.71, 0.09, 40.92], [-8.83, -2.1, 39.19], [-6.35, -1.93, 36.51], [-7.71, 0.09, 34.95], [-8.89, -2.05, 32.57], [-6.47, -1.85, 30.96], [-11.23, -2.39, 46.59], [-12.35, -4.56, 44.88], [-9.91, -4.34, 42.88], [-11.27, -2.31, 40.92], [-12.39, -4.5, 39.19], [-9.92, -4.33, 36.51], [-11.28, -2.3, 34.97], [-12.44, -4.47, 32.74], [-10.05, -4.31, 31.13], [-7.42, -4.19, 46.59], [-12.58, -0.36, 44.88], [-10.14, -0.14, 42.88], [-7.47, -4.11, 40.92], [-12.63, -0.3, 39.19], [-10.15, -0.13, 36.51], [-7.48, -4.11, 34.95], [-12.66, -0.23, 32.72], [-10.28, -0.04, 31.03], [-14.8, -4.79, 46.59], [-15.91, -6.96, 44.88], [-13.48, -6.74, 42.88], [-14.84, -4.71, 40.92], [-15.96, -6.9, 39.19], [-13.49, -6.73, 36.51], [-14.85, -4.71, 34.97], [-15.91, -6.91, 32.75], [-13.51, -6.62, 31.15], [-10.99, -6.59, 46.59], [-16.15, -2.76, 44.88], [-13.71, -2.54, 42.88], [-11.04, -6.51, 40.92], [-16.2, -2.7, 39.19], [-13.72, -2.53, 36.51], [-11.05, -6.51, 34.98], [-16.22, -2.68, 32.7], [-13.78, -2.42, 31.2], [-18.36, -7.19, 46.59], [-19.48, -9.36, 44.88], [-17.05, -9.14, 42.88], [-18.41, -7.11, 40.92], [-19.53, -9.3, 39.19], [-17.05, -9.14, 36.51], [-18.42, -7.13, 34.95], [-19.49, -9.29, 32.47], [-16.96, -9.05, 31.1], [-14.56, -8.99, 46.59], [-19.72, -5.16, 44.88], [-17.28, -4.94, 42.88], [-14.61, -8.91, 40.92], [-19.76, -5.1, 39.19], [-17.29, -4.93, 36.51], [-14.61, -8.92, 34.98], [-19.72, -5.13, 32.65], [-17.25, -4.95, 31.14], [-4.09, 2.42, 46.59], [-5.21, 0.24, 44.88], [-2.77, 0.46, 42.88], [-4.14, 2.49, 40.92], [-5.26, 0.3, 39.19], [-2.78, 0.47, 36.51], [-4.15, 2.49, 34.94], [-5.25, 0.32, 32.49], [-2.81, 0.52, 30.87], [-18.13, -11.39, 46.59], [-5.45, 4.44, 44.88], [-20.85, -7.34, 42.88], [-18.18, -11.31, 40.92], [-5.49, 4.5, 39.19], [-20.86, -7.33, 36.51], [-18.18, -11.31, 34.94], [-5.47, 4.51, 32.43], [-20.83, -7.19, 30.92], [-3.86, -1.79, 46.59], [-9.01, 2.04, 44.88], [-6.58, 2.26, 42.88], [-3.9, -1.71, 40.92], [-9.06, 2.1, 39.19], [-6.59, 2.27, 36.51], [-3.91, -1.71, 34.94], [-9.11, 2.15, 32.53], [-6.66, 2.31, 30.93]], "relaxed_positions_A": [[-9.22, -5.93, 7.44], [-13.45, -3.24, 7.17], [-15.48, -3.07, 9.05], [-11.44, -6.22, 9.25], [-9.01, -5.92, 11.52], [-13.42, -3.21, 11.44], [-15.28, -3.01, 13.5], [-11.39, -6.21, 13.5], [-12.98, -0.01, 15.59], [-13.41, -3.21, 15.59], [-15.28, -3.01, 17.68], [-11.39, -6.21, 17.68], [-12.98, -0.01, 19.77], [-13.41, -3.21, 19.77], [-15.28, -3.01, 21.86], [-11.39, -6.21, 21.86], [-9.01, -5.93, 23.83], [-13.42, -3.22, 23.92], [-15.41, -3.07, 26.12], [-11.36, -6.22, 26.12], [-9.15, -5.87, 27.98], [-13.38, -3.28, 27.96], [-8.94, 0.07, 7.44], [-9.13, -3.24, 7.17], [-11.16, -3.07, 9.05], [-11.16, -0.22, 9.25], [-8.73, 0.08, 11.52], [-9.1, -3.21, 11.44], [-10.96, -3.01, 13.5], [-11.11, -0.21, 13.5], [-8.66, -0.01, 15.59], [-9.09, -3.21, 15.59], [-10.96, -3.01, 17.68], [-11.11, -0.21, 17.68], [-8.66, -0.01, 19.77], [-9.09, -3.21, 19.77], [-10.96, -3.01, 21.86], [-11.11, -0.21, 21.86], [-8.68, 0.08, 23.87], [-9.07, -3.21, 23.88], [-11.07, -3.06, 26.12], [-11.15, -0.21, 26.13], [-8.91, 0.1, 27.94], [-9.03, -3.17, 27.98], [-4.62, 0.07, 7.44], [-8.85, 2.76, 7.17], [-6.84, -3.07, 9.05], [-6.84, -0.22, 9.25], [-4.41, 0.08, 11.52], [-4.78, -3.21, 11.44], [-6.64, -3.01, 13.5], [-6.79, -0.21, 13.5], [-4.34, -0.01, 15.59], [-8.81, 2.79, 15.59], [-6.64, -3.01, 17.68], [-6.79, -0.21, 17.68], [-4.34, -0.01, 19.77], [-4.77, -3.21, 19.77], [-6.64, -3.01, 21.86], [-6.79, -0.21, 21.86], [-4.43, 0.08, 23.84], [-8.78, 2.8, 23.87], [-6.8, -3.02, 26.11], [-6.8, -0.19, 26.1], [-4.5, 0.14, 28.08], [-8.86, 2.79, 28.01], [-0.3, 0.07, 7.44], [-4.53, 2.76, 7.17], [-6.56, 2.94, 9.05], [-2.52, -0.22, 9.25], [-0.09, 0.08, 11.52], [-4.5, 2.79, 11.44], [-6.36, 2.99, 13.5], [-2.47, -0.21, 13.5], [-4.06, 5.99, 15.59], [-4.49, 2.79, 15.59], [-6.36, 2.99, 17.68], [-2.47, -0.21, 17.68], [-4.06, 5.99, 19.77], [-4.49, 2.79, 19.77], [-6.36, 2.99, 21.86], [-2.47, -0.21, 21.86], [-0.08, 0.08, 23.84], [-4.51, 2.79, 23.9], [-6.58, 2.94, 26.19], [-2.55, -0.21, 26.15], [-0.33, 0.12, 27.97], [-4.52, 2.83, 28.06], [-17.86, -5.93, 7.44], [-18.05, -9.24, 7.17], [-2.24, 2.94, 9.05], [-20.08, -6.22, 9.25], [-17.65, -5.92, 11.52], [-18.02, -9.21, 11.44], [-2.04, 2.99, 13.5], [-20.03, -6.21, 13.5], [-17.58, -6.01, 15.59], [-18.01, -9.21, 15.59], [-2.04, 2.99, 17.68], [-20.03, -6.21, 17.68], [-17.58, -6.01, 19.77], [-18.01, -9.21, 19.77], [-2.04, 2.99, 21.86], [-20.03, -6.21, 21.86], [-17.66, -5.94, 23.86], [-18.04, -9.2, 23.89], [-2.31, 2.96, 26.1], [-20.12, -6.2, 26.14], [-17.9, -5.83, 28.05], [-18.2, -9.2, 27.97], [-13.54, -5.93, 7.44], [-17.77, -3.24, 7.17], [-15.76, -9.07, 9.05], [-15.76, -6.22, 9.25], [-13.33, -5.92, 11.52], [-13.7, -9.21, 11.44], [-15.56, -9.02, 13.5], [-15.71, -6.21, 13.5], [-13.26, -6.01, 15.59], [-17.73, -3.21, 15.59], [-15.56, -9.02, 17.68], [-15.71, -6.21, 17.68], [-13.26, -6.01, 19.77], [-13.69, -9.21, 19.77], [-15.56, -9.02, 21.86], [-15.71, -6.21, 21.86], [-13.32, -5.95, 23.86], [-13.73, -9.21, 23.94], [-15.81, -9.04, 26.16], [-15.84, -6.19, 26.13], [-13.52, -5.95, 27.88], [-13.85, -9.16, 28.07], [-7.65, 0.02, 46.58], [-8.77, -2.16, 44.87], [-6.33, -1.94, 42.87], [-7.7, 0.09, 40.91], [-8.82, -2.1, 39.19], [-6.34, -1.93, 36.51], [-7.7, 0.09, 34.95], [-8.89, -2.05, 32.54], [-6.48, -1.82, 30.94], [-11.22, -2.39, 46.58], [-12.34, -4.56, 44.87], [-9.9, -4.34, 42.87], [-11.27, -2.31, 40.91], [-12.38, -4.5, 39.19], [-9.91, -4.33, 36.51], [-11.27, -2.3, 34.97], [-12.45, -4.46, 32.72], [-10.04, -4.33, 31.15], [-7.42, -4.19, 46.58], [-12.57, -0.36, 44.87], [-10.14, -0.14, 42.87], [-7.46, -4.11, 40.91], [-12.62, -0.3, 39.19], [-10.14, -0.13, 36.51], [-7.47, -4.11, 34.96], [-12.65, -0.23, 32.78], [-10.31, -0.05, 31.02], [-14.79, -4.79, 46.58], [-15.91, -6.96, 44.87], [-13.47, -6.74, 42.87], [-14.83, -4.71, 40.91], [-15.95, -6.9, 39.19], [-13.48, -6.73, 36.51], [-14.84, -4.71, 34.97], [-15.93, -6.89, 32.76], [-13.53, -6.62, 31.14], [-10.98, -6.59, 46.58], [-16.14, -2.76, 44.87], [-13.7, -2.54, 42.87], [-11.03, -6.51, 40.91], [-16.19, -2.7, 39.19], [-13.71, -2.53, 36.51], [-11.04, -6.51, 34.97], [-16.23, -2.68, 32.67], [-13.77, -2.37, 31.22], [-18.35, -7.19, 46.58], [-19.47, -9.36, 44.87], [-17.04, -9.14, 42.87], [-18.4, -7.11, 40.91], [-19.52, -9.3, 39.19], [-17.05, -9.13, 36.51], [-18.4, -7.11, 34.96], [-19.52, -9.29, 32.37], [-16.94, -9.02, 31.08], [-14.55, -8.99, 46.58], [-19.71, -5.16, 44.87], [-17.27, -4.94, 42.87], [-14.6, -8.91, 40.91], [-19.76, -5.1, 39.19], [-17.28, -4.93, 36.51], [-14.6, -8.92, 34.97], [-19.75, -5.13, 32.58], [-17.25, -4.94, 31.12], [-4.08, 2.42, 46.58], [-5.2, 0.24, 44.87], [-2.76, 0.46, 42.87], [-4.13, 2.49, 40.91], [-5.25, 0.3, 39.19], [-2.77, 0.47, 36.51], [-4.14, 2.49, 34.95], [-5.26, 0.33, 32.48], [-2.85, 0.51, 30.81], [-18.12, -11.39, 46.58], [-5.44, 4.44, 44.87], [-20.84, -7.34, 42.87], [-18.17, -11.31, 40.91], [-5.48, 4.5, 39.19], [-20.85, -7.33, 36.51], [-18.17, -11.31, 34.95], [-5.47, 4.52, 32.36], [-20.84, -7.19, 30.83], [-3.85, -1.79, 46.58], [-9.01, 2.04, 44.87], [-6.57, 2.26, 42.87], [-3.89, -1.71, 40.91], [-9.05, 2.1, 39.19], [-6.58, 2.27, 36.51], [-3.9, -1.71, 34.95], [-9.12, 2.15, 32.49], [-6.67, 2.3, 30.9]], "largest_force_eV_per_A": 0.02}, "notes_on_the_results": {"warnings": ["Sb₂Te has few states at its Fermi level, which its faces, strain or doping can therefore move, and it's calculated without spin–orbit coupling. On this k-mesh its slab shows a gap of 0.19 eV, within which that level is unsure, and the standard errors allow half of it.", "The comparison with measurements had no search of the whole zone, and took every spin–orbit shift from r²SCAN, so it doesn't test how the edges of GeTe are found here."]}, "run_times": ["structure search with the learned potential PET-MAD and D3 (222 atoms): 188 s on 16 vCPUs (Intel Xeon).", "r²SCAN+rVV10 potentials and edges of a bulk crystal in our DFT code (2 atoms): 11 s on 16 vCPUs (AMD EPYC).", "HSE06 band edges of a bulk crystal in our DFT code (2 atoms): 11 s on 16 vCPUs (AMD EPYC).", "r²SCAN+rVV10 relaxation of a slab in our DFT code, 5 runs (90 to 222 atoms): 61 to 1,468 s each on 16 vCPUs (AMD EPYC).", "r²SCAN+rVV10 single point of a slab in our DFT code, 2 runs (222 atoms): 424 to 452 s each on 60 vCPUs (AMD EPYC).", "r²SCAN+rVV10 single point of a slab in our DFT code, 3 runs (90 to 132 atoms): 150 to 346 s each on 16 vCPUs (AMD EPYC).", "HSE06 band edges of GeTe, at listed points and over the zone, in our DFT code (2 atoms): 11 s on 16 vCPUs (AMD EPYC).", "HSE06 band edges of GeTe over the zone, without and with spin–orbit coupling, each started from r²SCAN, in our DFT code (2 atoms): 110 s on 16 vCPUs (Intel Xeon)."]}